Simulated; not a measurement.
{"reaction": "Al(CH3)F2 + HF → AlF3 + CH4", "what": "Protolysis in the gas: the F of HF takes the place of CH3 on Al, and that leaves with its H.", "about": "One reaction of two uncharged molecules in the gas. The first is a precursor for atomic layer or chemical vapour deposition, a fragment of one or the product of its earlier exchanges, and the other a co-reactant, etchant, by-product or radical that it may meet. Such reactions run where doses overlap, and are only analogues of those on a surface. The reaction was listed by rule, so the same pair may react faster in another way, and its molecules may never have been made. Each is taken as a monomer, though some, such as BH3 and many of Al's, dimerise. Formulas show which atoms are joined, and no multiple bonds.", "method": {"program": "PySCF 2.15.1, in Gaussian basis sets with density fitting. Elements beyond Kr have scalar-relativistic core potentials, and lighter ones no relativity.", "search": "The learned potential OrbMol-v2 searched each molecule's shapes, conformers and spins. It sought the path from random guesses with the bonds half made, and by drawing the free molecules together, and followed each saddle down on both sides. Isomers of one complex are taken to interconvert freely.", "structures": "The lowest few forms of each molecule and the lowest path's saddles were relaxed in ωB97X-D3(BJ), in def2-TZVP with def2-SVP on C and H. So were that path's intermediates, and the reactants' complex and the deepest one where the potential binds them by over 34 kJ/mol, in one whole spin. That functional also gave the harmonic vibrations (by finite differences), the dipoles, the Mayer bond orders and the Hirshfeld charges, whose free atoms are spherical, spin-restricted Hartree–Fock ones.", "energies": "Single points on those structures in def2-TZVPD, with no counterpoise correction. ωB97M-V is the main method, and each molecule has the spin that is lowest in it. Open shells are unrestricted, and so is a singlet saddle, pair's complex or molecule with a partly filled d shell, where ωB97X-D3(BJ) finds that lower. Those states were tested for stability only in that functional, from which the others start. The d⁰ molecules of Cr, Ru and Os were tested too, unless a doubt says otherwise, but are taken as open shells only where all four functionals prefer that by 8 kJ/mol or more, since exact exchange favours it. Other singlet molecules are restricted and untested. r²SCAN has no exact exchange, and usually puts barriers too low. Spin–orbit coupling is left out, but for the levels of free O, OH and halogen atoms, which are from separate first-order PBE0 runs in our DFT code.", "CCSD(T)": "On restricted Hartree–Fock orbitals with a frozen core, in def2-TZVPP, plus MP2's change on going to def2-QZVPP. It isn't extrapolated to a complete basis. Transition metals' outer s and p shells, and the d shells of Ga to Br and In to I, are correlated in these valence bases with no counterpoise correction, which overbinds their saddles and complexes (by up to 26 kJ/mol, or 39%, in a few tests in MP2).", "thermal_terms": "Ideal gases at 1 bar, of rigid rotors with unscaled harmonic vibrations, each in one conformer. The entropy of modes under about 100 cm⁻¹ is damped by Grimme's formula. All the methods share these terms.", "rates": "Transition-state theory from the free reactants over each saddle, with Eckart's tunnelling. That is in series with their meeting, as hard spheres 5 Å across, and with the products' parting, by detailed balance with such a meeting (or for a single product, with its falling apart at kT/h). They're forward rates, in the limit of high pressure, with any complex in a steady state. An error of 10 kJ/mol changes one eightfold at 300 °C. The shared entropies' error can be tenfold too, and isn't in the spread."}, "known_errors": ["Against measurements on small molecules, ωB97M-V missed three of our five marks. Its reaction enthalpies are off by 7 kJ/mol on average (8%) in 27 cases with no transition metal, which passed, and by 20 (24%) in 14 with one, which missed. Its 16 rates of abstraction are off threefold on average, which passed. Its 12 other rates are off twentyfold, and their changes between like cases by 106%, which missed. The worst are its only two of transition metals: Ti(NMe2)4 with NH3 is ten million times too slow, for no known reason, and Fe(CO)4 with H2, which changes spin, 20,000 times too fast. Its 20 activation energies are off by 7 kJ/mol (42%), which missed. In that order CCSD(T), which lacks that Ti case, is off by 6%, 16%, elevenfold, eightfold and 21%. Four more cases have no calculated rate. Nearly all the rates are of silanes and germanes, and none is of Mo, W, Ru, Rh or Ir, nor of an exchange between centres, a silylation, an addition to an oxo or a transfer of O.", "In 47 random cases with a rate, most of them small, a separate search from other random starts gave one over ten times higher in 1 (2%), by 300,000 times, and over ten times lower in 2.", "DFT refines only the potential's lowest saddle for a stage, unless that fails. "], "molecules": {"Al(CH3)F2": {"spin": "singlet", "reacting_bonds": ["Al–C 1.92 Å, order 1.13"], "charges_e": ["Al +0.73"], "dipole_D": 2.3, "symmetry_number": 2}, "HF": {"spin": "singlet", "reacting_bonds": ["H–F 0.93 Å, order 0.97"], "dipole_D": 1.9, "symmetry_number": 1}, "AlF3": {"spin": "singlet", "reacting_bonds": ["Al–F 1.64 Å, order 1.15"], "charges_e": ["Al +0.86"], "dipole_D": 0.0, "symmetry_number": 6}, "CH4": {"spin": "singlet", "reacting_bonds": ["H–C 1.10 Å, order 1.00"], "dipole_D": 0.0, "symmetry_number": 12}}, "reaction_enthalpy_at_298_K_kJ_mol": {"ωB97M-V": -158.0, "PW6B95-D3(BJ)": -160.9, "PBE0-D3(BJ)": -152.4, "r²SCAN-D4": -165.7, "CCSD(T)": -165.3, "range": "13.3 kJ/mol, 8% of their mean size", "signs": "agree"}, "of_which_zero_point_kJ_mol": 6.0, "reaction_entropy_at_298_K_J_mol_K": -19.3, "ωB97M-V_reaction_free_energy_at_1_bar_kJ_mol": {"100 °C": -151.0, "200 °C": -149.1, "300 °C": -147.1, "400 °C": -144.9}, "paths": [{"whole_spin": "singlet", "tries": 192, "path": "The lowest found. A lower one may exist.", "stages": [{"saddle_between": "the reactants' complex and the products' complex, by descents in DFT", "imaginary_mode_cm-1": "638i", "enthalpy_over_the_free_reactants_at_298_K_kJ_mol": {"ωB97M-V": -23.0, "PW6B95-D3(BJ)": -22.2, "PBE0-D3(BJ)": -28.4, "r²SCAN-D4": -40.8, "CCSD(T)": -19.0, "range": "21.8 kJ/mol, 82% of their mean size", "signs": "agree"}, "of_which_zero_point_kJ_mol": 1.9, "entropy_at_298_K_J_mol_K": -144.4, "parting": ["Al–C 2.03 Å, order 0.85", "H–F 1.07 Å, order 0.57"], "forming": ["Al–F 1.89 Å, order 0.52", "H–C 1.60 Å, order 0.28"], "charge_on_the_first_reactants_atoms_e": -0.05, "structure_Å": "Al 0.00 0.00 0.00; C 1.49 1.10 -0.82; H 1.55 1.58 -1.82; H 2.36 0.43 -0.79; H 1.64 1.93 -0.11; F -0.86 0.74 1.19; F 0.28 -1.62 0.11; F -0.81 0.37 -1.66; H 0.16 0.83 -1.65"}], "lowest_complexes_found": [{"what": "the reactants' complex", "enthalpy_over_the_free_reactants_at_298_K_kJ_mol": {"ωB97M-V": -54.2, "PW6B95-D3(BJ)": -53.0, "PBE0-D3(BJ)": -51.9, "r²SCAN-D4": -59.5, "range": "7.6 kJ/mol, 14% of their mean size", "signs": "agree"}, "entropy_at_298_K_J_mol_K": -118.7, "parting": ["Al–C 1.93 Å, order 1.12", "H–F 0.95 Å, order 0.87"], "forming": ["Al–F 2.05 Å, order 0.35", "H–C 3.61 Å, order 0.00"], "charge_on_the_first_reactants_atoms_e": -0.19}]}], "rates": {"°C": [100, 200, 300, 400], "log10_rate_constant_cm3_per_molecule_and_s": {"ωB97M-V": [-10.7, -11.2, -11.5, -11.6], "PW6B95-D3(BJ)": [-10.8, -11.3, -11.5, -11.7], "PBE0-D3(BJ)": [-10.0, -10.6, -11.0, -11.2], "r²SCAN-D4": [-9.3, -9.5, -9.9, -10.3], "CCSD(T)": [-11.3, -11.6, -11.8, -12.0], "range": [2.0, 2.1, 1.9, 1.7]}, "ωB97M-V_log10_chance_per_collision": [-1.5, -2.0, -2.3, -2.5], "ωB97M-V_limited_at_300_°C_by": "a saddle", "ωB97M-V_tunnelling_factor_at_the_highest_saddle": [1.0, 1.0, 1.0, 1.0]}, "doubts": ["Some of these results are doubtful; see the notes after them."], "notes_on_the_results": {"doubts": ["Its highest saddle lies below the free reactants in electronic energy, where transition-state theory overstates the rate. No barrier was sought on the way into the complex before it."]}, "run_times": ["search over shapes, conformers and spins, with the learned potential OrbMol-v2, 4 runs (2 to 7 atoms): 9 to 15 s each on 4 vCPUs (AMD EPYC, Intel Xeon).", "ωB97X-D3(BJ) relaxations and vibrations, and single points in four functionals, in PySCF, 4 runs (2 to 7 atoms): 10 to 128 s each on 4 vCPUs (AMD EPYC).", "search for a reaction's path, with the learned potential OrbMol-v2, 2 runs (9 atoms): 153 to 297 s each on 16 vCPUs (AMD EPYC).", "ωB97X-D3(BJ) saddle search and vibrations, and single points in four functionals, in PySCF (9 atoms): 460 s on 8 vCPUs (AMD EPYC).", "ωB97X-D3(BJ) relaxation of a complex, its vibrations, and single points in four functionals, in PySCF (9 atoms): 277 s on 8 vCPUs (Intel Xeon).", "CCSD(T) in a triple-zeta basis, and MP2 in that and a quadruple-zeta one, in PySCF (9 atoms): 256 s on 8 vCPUs (AMD EPYC).", "CCSD(T) in a triple-zeta basis, and MP2 in that and a quadruple-zeta one, in PySCF, 4 runs (2 to 7 atoms): 4 to 162 s each on 4 vCPUs (AMD EPYC)."]}